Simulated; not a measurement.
{"material": "P-6m2 NbN(10-10) on Pbcm PbO(100)", "family": "metals on semiconductors and insulators", "design": {"substrate": "PbO", "film": "NbN P-6m2", "fit": 1}, "method": "One abrupt interface between two stoichiometric slabs in vacuum, at 0 K, with the film strained to the substrate. Indices are on the axes of each space group's standard setting. Each crystal was relaxed beforehand in r²SCAN+rVV10 in VASP. The learned potential PET-MAD ranked its faces and endings, and with D3 chose the arrangement, and but for magnetic metals and some other magnets set the film's thinning and inner displacements and each slab's far face, which DFT holds as they are. r²SCAN+rVV10 in our DFT code (PAW, 480 eV, dipole correction) relaxed up to 6 Å on each side of the interface, and the same atoms of each slab alone, for up to three pairs of endings. The values are those of the pair with the highest work of separation less the cost of its two cuts, which is the potential's less what the bare slabs gain in DFT. Band edges are those of the unstrained bulk crystals in HSE06, plus any spin–orbit shift from r²SCAN in VASP, lined up by the atoms' potentials in each slab's middle, and followed to the interface along any field there.", "check_against_measurements": {"summary": "The barriers were compared with published measurements on 249 pairs, whatever face was measured and with a pair's two barriers related by its measured gap, and were 0.45 eV off for electrons and 0.53 for holes (root mean square), with the largest misses on wide gaps. Their differences between two substrates under one metal beat predicting none, though for electrons only narrowly without the gaps of over 5 eV, but those between two metals on one substrate didn't: they were 0.44 eV off against 0.38, though 70% of those measured at 0.2 eV or more had the right sign. The works were compared with those of 62 pairs, mostly from liquid drops on ceramics or glass and then raised by 28% (the median by which the solid metals' calculated surface energies exceed their liquids' measured surface tensions), and were 0.76 J/m² too high on average, most of all on nitrides, SiC and diamond, and their differences were worse than predicting none (1.04 against 0.54 J/m²). The dipole is unchecked. Where two metals' barriers were calculated to differ by 0.65 eV or more, the measured difference was typically a third of that, so a ranking of metals is the calculation's, and may not hold in real contacts. The 25 electron barriers that were calculated at 0.6 eV or less, with 1.5 eV or more for holes, were 0.5 eV too low on average. About a fifth of the library was added after this comparison: most of its magnets, ordered alloys and semimetals, every crystal of over 24 atoms, and those with Pr, Nd or a noble gas. Eleven electron barriers with those metals, seven of them Cr's, were then 0.77 eV off, or 0.43 without Cr on BN, which was 2.2 eV too low. Three more were stopped unfinished.", "properties": {"electron barrier": {"bar": "missed, with an error in a change of substrate of 0.63 eV, against a bar of 0.40 and 1.31 for predicting no change", "least_change_taken_as_resolved": "0.65 eV"}, "hole barrier": {"bar": "missed, with an error in a change of substrate of 0.80 eV, against a bar of 0.40 and 1.71 for predicting no change", "least_change_taken_as_resolved": "0.8 eV"}}, "failed": {"a barrier's change between two metals on one substrate": "an error of 0.44 eV, against a bar of 0.40 and 0.38 for predicting no change", "work of separation": "an error in a change of 1.04 J/m², against a bar of 0.45 and 0.54 for predicting no change"}}, "warnings": ["Nothing tests how far the two crystals would react in time, or whether this interface could be grown. Other faces, endings or oxygen contents can give very different values."], "caution": "Some of these results are doubtful; see the notes after them.", "substrate": {"formula": "PbO", "space_group": "Pbcm", "lattice_lengths_A": [5.915, 5.502, 4.724], "face": "(100)", "cells_in_the_ending": 1, "outer_planes_before_relaxing": "Pb₂, O₂ at 0.6 Å, O₂ at 2.2 Å, Pb₂ at 2.7 Å", "on_the_relaxed_bare_face": "each element's outermost atom lies at a depth of 0.0 Å for Pb and 0.6 Å for O", "hse06_gap_eV": 2.9, "r2scan_rvv10_gap_without_spin_orbit_coupling_eV": 2.45, "spin_orbit_coupling_included": true, "bare_ionisation_energy_eV": 5.45, "bare_electron_affinity_eV": 2.55}, "film": {"formula": "NbN", "space_group": "P-6m2", "lattice_lengths_A": [2.948, 2.948, 2.873], "face": "(10-10)", "cells_in_the_ending": 1, "outer_planes_before_relaxing": "N, Nb at 0.9 Å, N at 2.6 Å", "on_the_relaxed_bare_face": "each element's outermost atom lies at a depth of 0.0 Å for N and 0.7 Å for Nb", "note": "The lattice lengths are the unstrained crystal's, and the bare levels the strained film's.", "bare_work_function_eV": 5.37}, "fit": "10 cells of NbN(10-10) on 3 of PbO(100), with [0001] along [010], in 78.0 Å² and 196 atoms; the film is strained by −3.9% and −4.2% in the plane and +2.4% along its normal", "values": {"electron_barrier_eV": 2.29, "hole_barrier_eV": 0.61, "work_of_separation_J_per_m2": 0.44, "shortest_distance_across_A": 3.32, "interface_dipole_eV": 0.53}, "standard_errors": {}, "definitions": {"electron_barrier_eV": "The substrate's conduction edge less the Fermi level.", "hole_barrier_eV": "The Fermi level less the substrate's valence edge.", "work_of_separation_J_per_m2": "The energy to part the interface into two relaxed slabs, with the film still strained.", "shortest_distance_across_A": "The shortest distance between an atom of the substrate and one of the film.", "interface_dipole_eV": "How far joining raises the film's levels against the substrate's, from where a common vacuum level puts them."}, "search": ["the learned potential PET-MAD, with D3's dispersion, relaxed 32 placings, and has a work of separation of 0.62 J/m² for this one", "PbO ends, before relaxing and in one cell of its face, in Pb₂, O₂ at 0.6 Å, O₂ at 2.2 Å, Pb₂ at 2.7 Å", "NbN ends, before relaxing and in one cell of its face, in N, Nb at 0.9 Å, N at 2.6 Å"], "other_endings": [], "bonding": "shortest distance across 3.32 Å (N–Pb, the film's atom first); contacts within 1.17 times their covalent radii and 0.7 Å of both atoms' shortest: Nb–Pb 3.8 per nm² at 3.49–3.58 Å", "structure": {"cell_A": [[0.0, 5.502, 0.0], [-14.172, 0.0, 0.0], [0.0, 0.0, 48.0]], "symbols": "Pb Pb O O O O Pb Pb Pb Pb O O O O Pb Pb Pb Pb O O O O Pb Pb Pb Pb O O O O Pb Pb Pb Pb O O O O Pb Pb Pb Pb O O O O Pb Pb Pb Pb O O O O Pb Pb Pb Pb O O O O Pb Pb Pb Pb O O O O Pb Pb Pb Pb O O O O Pb Pb Pb Pb O O O O Pb Pb Pb Pb O O O O Pb Pb Nb N Nb N Nb N Nb N Nb N Nb N Nb N Nb N Nb N Nb N Nb N Nb N Nb N Nb N Nb N Nb N Nb N Nb N Nb N Nb N Nb N Nb N Nb N Nb N Nb N Nb N Nb N Nb N Nb N Nb N Nb N Nb N Nb N Nb N Nb N Nb N Nb N Nb N Nb N Nb N Nb N Nb N Nb N Nb N Nb N Nb N Nb N Nb N Nb N Nb N", "substrate_atoms": 96, "positions_from_the_learned_potential_A": [[-5.89, 2.79, 6.74], [-8.25, 5.42, 6.74], [-5.89, 4.98, 7.3], [-8.25, 3.23, 7.3], [-8.26, 0.49, 8.89], [-5.89, 2.22, 8.89], [-8.25, 2.67, 9.46], [-5.89, 0.04, 9.45], [-5.9, 2.81, 12.67], [-8.27, 5.44, 12.67], [-5.9, 5.0, 13.24], [-8.27, 3.25, 13.24], [-8.27, 0.5, 14.83], [-5.9, 2.25, 14.83], [-8.27, 2.69, 15.4], [-5.9, 0.06, 15.4], [-5.9, 2.81, 18.58], [-8.27, 5.44, 18.58], [-5.9, 5.0, 19.15], [-8.27, 3.25, 19.15], [-8.27, 0.5, 20.74], [-5.9, 2.25, 20.74], [-8.27, 2.69, 21.31], [-5.9, 0.06, 21.31], [-5.92, 2.9, 24.44], [-8.3, 0.04, 24.5], [-5.91, 5.08, 24.99], [-8.27, 3.36, 25.02], [-8.27, 0.61, 26.63], [-5.92, 2.31, 26.57], [-8.22, 2.8, 27.21], [-5.94, 0.12, 27.17], [-1.17, 2.79, 6.74], [-3.53, 5.42, 6.74], [-1.17, 4.98, 7.3], [-3.53, 3.23, 7.3], [-3.53, 0.49, 8.89], [-1.17, 2.22, 8.89], [-3.53, 2.67, 9.46], [-1.17, 0.04, 9.45], [-1.18, 2.81, 12.67], [-3.54, 5.44, 12.67], [-1.18, 5.0, 13.24], [-3.54, 3.25, 13.24], [-3.54, 0.5, 14.83], [-1.18, 2.25, 14.83], [-3.54, 2.69, 15.4], [-1.18, 0.06, 15.4], [-1.18, 2.81, 18.58], [-3.54, 5.44, 18.58], [-1.18, 5.0, 19.15], [-3.54, 3.25, 19.15], [-3.54, 0.5, 20.74], [-1.18, 2.25, 20.74], [-3.54, 2.69, 21.31], [-1.18, 0.06, 21.31], [-1.19, 2.9, 24.6], [-3.54, 0.04, 24.52], [-1.2, 5.09, 25.13], [-3.55, 3.36, 25.04], [-3.57, 0.6, 26.65], [-1.21, 2.37, 26.75], [-3.64, 2.8, 27.23], [-1.26, 0.18, 27.3], [-10.62, 2.79, 6.74], [-12.98, 5.42, 6.74], [-10.62, 4.98, 7.3], [-12.98, 3.23, 7.3], [-12.98, 0.49, 8.89], [-10.62, 2.22, 8.89], [-12.98, 2.67, 9.46], [-10.61, 0.04, 9.45], [-10.63, 2.81, 12.67], [-12.99, 5.44, 12.67], [-10.63, 5.0, 13.24], [-12.99, 3.25, 13.24], [-12.99, 0.5, 14.83], [-10.63, 2.25, 14.83], [-12.99, 2.69, 15.4], [-10.63, 0.06, 15.4], [-10.63, 2.81, 18.58], [-12.99, 5.44, 18.58], [-10.63, 5.0, 19.15], [-12.99, 3.25, 19.15], [-12.99, 0.5, 20.74], [-10.63, 2.25, 20.74], [-12.99, 2.69, 21.31], [-10.63, 0.06, 21.31], [-10.66, 2.9, 24.58], [-13.01, 0.05, 24.63], [-10.64, 5.09, 25.11], [-13.0, 3.36, 25.16], [-13.0, 0.58, 26.78], [-10.62, 2.37, 26.73], [-13.0, 2.77, 27.34], [-10.58, 0.17, 27.29], [-12.95, 2.86, 41.26], [-0.2, 4.23, 40.35], [-0.2, 2.86, 38.65], [-1.61, 4.23, 37.76], [-12.95, 2.86, 36.04], [-0.19, 4.23, 35.14], [-0.19, 2.86, 33.42], [-1.61, 4.23, 32.53], [-1.61, 2.86, 30.78], [-0.19, 4.23, 30.12], [-10.12, 2.86, 41.26], [-11.53, 4.23, 40.35], [-11.53, 2.86, 38.65], [-12.95, 4.23, 37.76], [-10.11, 2.86, 36.04], [-11.53, 4.23, 35.14], [-11.53, 2.86, 33.42], [-12.95, 4.23, 32.53], [-12.95, 2.86, 30.77], [-11.53, 4.23, 30.12], [-7.28, 2.86, 41.26], [-8.7, 4.23, 40.35], [-8.7, 2.86, 38.65], [-10.12, 4.23, 37.76], [-7.28, 2.86, 36.04], [-8.69, 4.23, 35.14], [-8.7, 2.86, 33.42], [-10.11, 4.23, 32.53], [-10.12, 2.86, 30.78], [-8.7, 4.23, 30.11], [-4.45, 2.86, 41.26], [-5.86, 4.23, 40.35], [-5.87, 2.86, 38.65], [-7.28, 4.23, 37.76], [-4.45, 2.86, 36.04], [-5.86, 4.23, 35.14], [-5.86, 2.86, 33.42], [-7.28, 4.23, 32.53], [-7.28, 2.86, 30.77], [-5.86, 4.23, 30.11], [-1.61, 2.86, 41.26], [-3.03, 4.23, 40.35], [-3.03, 2.86, 38.65], [-4.45, 4.23, 37.76], [-1.61, 2.86, 36.04], [-3.03, 4.23, 35.14], [-3.03, 2.86, 33.42], [-4.45, 4.23, 32.53], [-4.45, 2.86, 30.77], [-3.03, 4.23, 30.11], [-12.95, 0.11, 41.26], [-0.2, 1.48, 40.35], [-0.2, 0.11, 38.65], [-1.61, 1.48, 37.76], [-12.95, 0.11, 36.04], [-0.19, 1.48, 35.14], [-0.19, 0.11, 33.42], [-1.61, 1.48, 32.53], [-1.61, 0.11, 30.77], [-0.19, 1.48, 30.1], [-10.12, 0.11, 41.26], [-11.53, 1.48, 40.35], [-11.53, 0.11, 38.65], [-12.95, 1.48, 37.76], [-10.11, 0.11, 36.04], [-11.53, 1.48, 35.14], [-11.53, 0.11, 33.42], [-12.95, 1.48, 32.53], [-12.95, 0.1, 30.78], [-11.53, 1.48, 30.1], [-7.28, 0.11, 41.26], [-8.7, 1.48, 40.35], [-8.7, 0.11, 38.65], [-10.12, 1.48, 37.76], [-7.28, 0.11, 36.04], [-8.69, 1.48, 35.14], [-8.7, 0.11, 33.42], [-10.11, 1.48, 32.53], [-10.11, 0.11, 30.77], [-8.7, 1.49, 30.1], [-4.45, 0.11, 41.26], [-5.86, 1.48, 40.35], [-5.87, 0.11, 38.65], [-7.28, 1.48, 37.76], [-4.45, 0.11, 36.04], [-5.86, 1.48, 35.14], [-5.86, 0.11, 33.42], [-7.28, 1.48, 32.53], [-7.28, 0.11, 30.78], [-5.86, 1.48, 30.09], [-1.61, 0.11, 41.26], [-3.03, 1.48, 40.35], [-3.03, 0.11, 38.65], [-4.45, 1.48, 37.76], [-1.61, 0.11, 36.04], [-3.03, 1.48, 35.14], [-3.03, 0.11, 33.42], [-4.45, 1.48, 32.53], [-4.44, 0.11, 30.78], [-3.03, 1.48, 30.1]], "relaxed_positions_A": [[-5.89, 2.79, 6.74], [-8.25, 5.42, 6.74], [-5.89, 4.98, 7.3], [-8.25, 3.23, 7.3], [-8.26, 0.49, 8.89], [-5.89, 2.22, 8.89], [-8.25, 2.67, 9.46], [-5.89, 0.04, 9.45], [-5.9, 2.81, 12.67], [-8.27, 5.44, 12.67], [-5.9, 5.0, 13.24], [-8.27, 3.25, 13.24], [-8.27, 0.5, 14.83], [-5.9, 2.25, 14.83], [-8.27, 2.69, 15.4], [-5.9, 0.06, 15.4], [-5.9, 2.81, 18.58], [-8.27, 5.44, 18.58], [-5.9, 5.0, 19.15], [-8.27, 3.25, 19.15], [-8.27, 0.5, 20.74], [-5.9, 2.25, 20.74], [-8.27, 2.69, 21.31], [-5.9, 0.06, 21.31], [-5.91, 2.91, 24.37], [-8.31, 0.03, 24.42], [-5.92, 5.09, 24.92], [-8.28, 3.36, 24.97], [-8.27, 0.62, 26.57], [-5.92, 2.32, 26.51], [-8.2, 2.81, 27.14], [-5.93, 0.13, 27.09], [-1.17, 2.79, 6.74], [-3.53, 5.42, 6.74], [-1.17, 4.98, 7.3], [-3.53, 3.23, 7.3], [-3.53, 0.49, 8.89], [-1.17, 2.22, 8.89], [-3.53, 2.67, 9.46], [-1.17, 0.04, 9.45], [-1.18, 2.81, 12.67], [-3.54, 5.44, 12.67], [-1.18, 5.0, 13.24], [-3.54, 3.25, 13.24], [-3.54, 0.5, 14.83], [-1.18, 2.25, 14.83], [-3.54, 2.69, 15.4], [-1.18, 0.06, 15.4], [-1.18, 2.81, 18.58], [-3.54, 5.44, 18.58], [-1.18, 5.0, 19.15], [-3.54, 3.25, 19.15], [-3.54, 0.5, 20.74], [-1.18, 2.25, 20.74], [-3.54, 2.69, 21.31], [-1.18, 0.06, 21.31], [-1.17, 2.9, 24.57], [-3.52, 0.04, 24.45], [-1.19, 5.09, 25.12], [-3.55, 3.36, 25.0], [-3.57, 0.61, 26.6], [-1.21, 2.36, 26.74], [-3.65, 2.8, 27.16], [-1.27, 0.17, 27.27], [-10.62, 2.79, 6.74], [-12.98, 5.42, 6.74], [-10.62, 4.98, 7.3], [-12.98, 3.23, 7.3], [-12.98, 0.49, 8.89], [-10.62, 2.22, 8.89], [-12.98, 2.67, 9.46], [-10.61, 0.04, 9.45], [-10.63, 2.81, 12.67], [-12.99, 5.44, 12.67], [-10.63, 5.0, 13.24], [-12.99, 3.25, 13.24], [-12.99, 0.5, 14.83], [-10.63, 2.25, 14.83], [-12.99, 2.69, 15.4], [-10.63, 0.06, 15.4], [-10.63, 2.81, 18.58], [-12.99, 5.44, 18.58], [-10.63, 5.0, 19.15], [-12.99, 3.25, 19.15], [-12.99, 0.5, 20.74], [-10.63, 2.25, 20.74], [-12.99, 2.69, 21.31], [-10.63, 0.06, 21.31], [-10.67, 2.9, 24.54], [-13.0, 0.04, 24.62], [-10.64, 5.09, 25.1], [-13.0, 3.35, 25.16], [-13.0, 0.57, 26.78], [-10.62, 2.36, 26.71], [-12.99, 2.76, 27.31], [-10.55, 0.17, 27.25], [-12.95, 2.86, 41.32], [-0.2, 4.23, 40.4], [-0.2, 2.85, 38.7], [-1.62, 4.23, 37.81], [-12.95, 2.85, 36.09], [-0.19, 4.23, 35.2], [-0.19, 2.85, 33.46], [-1.61, 4.23, 32.58], [-1.61, 2.85, 30.82], [-0.19, 4.23, 30.17], [-10.12, 2.86, 41.32], [-11.54, 4.23, 40.4], [-11.54, 2.85, 38.7], [-12.95, 4.23, 37.81], [-10.12, 2.85, 36.09], [-11.53, 4.23, 35.2], [-11.53, 2.85, 33.46], [-12.95, 4.23, 32.58], [-12.95, 2.85, 30.8], [-11.53, 4.23, 30.17], [-7.28, 2.86, 41.32], [-8.7, 4.23, 40.4], [-8.7, 2.85, 38.7], [-10.12, 4.23, 37.81], [-7.28, 2.85, 36.09], [-8.7, 4.23, 35.2], [-8.7, 2.85, 33.46], [-10.11, 4.23, 32.58], [-10.12, 2.85, 30.82], [-8.7, 4.23, 30.17], [-4.45, 2.86, 41.32], [-5.87, 4.23, 40.4], [-5.87, 2.85, 38.7], [-7.28, 4.23, 37.81], [-4.45, 2.85, 36.09], [-5.86, 4.23, 35.2], [-5.86, 2.85, 33.46], [-7.28, 4.23, 32.58], [-7.28, 2.85, 30.81], [-5.86, 4.23, 30.17], [-1.61, 2.86, 41.32], [-3.03, 4.23, 40.4], [-3.03, 2.85, 38.7], [-4.45, 4.23, 37.81], [-1.61, 2.85, 36.09], [-3.03, 4.23, 35.2], [-3.03, 2.85, 33.46], [-4.45, 4.23, 32.58], [-4.45, 2.85, 30.81], [-3.03, 4.23, 30.17], [-12.95, 0.11, 41.32], [-0.2, 1.48, 40.4], [-0.2, 0.1, 38.7], [-1.62, 1.48, 37.81], [-12.95, 0.1, 36.09], [-0.19, 1.48, 35.2], [-0.19, 0.1, 33.46], [-1.61, 1.48, 32.57], [-1.61, 0.1, 30.8], [-0.19, 1.48, 30.15], [-10.12, 0.11, 41.32], [-11.54, 1.48, 40.4], [-11.54, 0.1, 38.7], [-12.95, 1.48, 37.81], [-10.12, 0.1, 36.09], [-11.53, 1.48, 35.2], [-11.53, 0.1, 33.46], [-12.95, 1.48, 32.57], [-12.95, 0.1, 30.82], [-11.53, 1.48, 30.15], [-7.28, 0.11, 41.32], [-8.7, 1.48, 40.4], [-8.7, 0.1, 38.7], [-10.12, 1.48, 37.81], [-7.28, 0.1, 36.09], [-8.7, 1.48, 35.2], [-8.7, 0.1, 33.46], [-10.11, 1.48, 32.57], [-10.11, 0.1, 30.8], [-8.7, 1.48, 30.15], [-4.45, 0.11, 41.32], [-5.87, 1.48, 40.4], [-5.87, 0.1, 38.7], [-7.28, 1.48, 37.81], [-4.45, 0.1, 36.09], [-5.86, 1.48, 35.2], [-5.86, 0.1, 33.46], [-7.28, 1.48, 32.57], [-7.28, 0.1, 30.82], [-5.86, 1.48, 30.15], [-1.61, 0.11, 41.32], [-3.03, 1.48, 40.4], [-3.03, 0.1, 38.7], [-4.45, 1.48, 37.81], [-1.61, 0.1, 36.09], [-3.03, 1.48, 35.2], [-3.03, 0.1, 33.46], [-4.45, 1.48, 32.57], [-4.44, 0.1, 30.82], [-3.03, 1.48, 30.15]], "largest_force_eV_per_A": 0.014}, "notes_on_the_results": {"known_limit": "Against measurements of liquid metals on crystals with a gap, this method's works of separation did worse than predicting no change. They are those of ideal, clean faces, and can be many times the measured ones, above all on diamond, SiC and nitrides. "}, "run_times": ["structure search with the learned potential PET-MAD and D3 (196 atoms): 305 s on 16 vCPUs (AMD EPYC).", "r²SCAN+rVV10 potentials and edges of a bulk crystal in our DFT code (8 atoms): 3 s on 16 vCPUs (AMD EPYC).", "HSE06 band edges of a bulk crystal in our DFT code (8 atoms): 5 s on 16 vCPUs (AMD EPYC).", "r²SCAN+rVV10 relaxation of a slab in our DFT code, 3 runs (96 to 196 atoms): 90 to 1,210 s each on 16 vCPUs (AMD EPYC, Intel Xeon).", "r²SCAN+rVV10 single point of a slab in our DFT code, 3 runs (96 to 196 atoms): 94 to 420 s each on 16 vCPUs (Intel Xeon)."]}